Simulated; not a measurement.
{"formula": "Zr5AgBi3", "space_group": "P6_3/mcm", "property": "Bader charges", "method": {"name": "r²SCAN, with Bader's analysis of the density", "program": "our DFT code", "known_error": "In our tests on over 100 crystals, our DFT code's and VASP's mean charges of an element differed by 0.01 e in the median, and by about 0.3 e at most, in perchlorates, where our DFT code's match a calculation with all the electrons."}, "notes": ["Sites are numbered by element in the order of the structure's list, and are given only where an element's atoms differ by 0.05 e or more.", "A Bader charge is not an oxidation state: in a salt it's usually smaller, and in an alloy it also counts how the atoms share the space.", "Our own script averages the atoms' charges, and gives any maximum of the density on a bond between two like atoms of a non-metal or metalloid to those atoms.", "Electrons between the atoms, as in an electride, count as an atom's unless the density has a maximum there.", "The values leave out spin–orbit coupling."], "structure": {"cell": {"a": 8.87, "c": 5.96}, "sites": [["Zr", "4d", "1/3", "2/3", 0], ["Zr", "6g", 0.2755, 0, 0.25], ["Ag", "2b", 0, 0, 0], ["Bi", "6g", 0.6195, 0, 0.25]], "relaxed_in": "r²SCAN", "starting_structure": "a guess, made by putting other elements into another crystal's structure, and relaxing or resizing it with learned potentials"}, "values": {"mean_charges_e": {"Zr": 1.09, "Ag": -1.15, "Bi": -1.43}, "charges_of_unlike_sites_e": {"Zr1": 0.83, "Zr2": 1.26}, "mean_basin_volumes_Å3": {"Zr": 17.5, "Ag": 22.6, "Bi": 31.0}}, "ground_state": {"method": "r²SCAN", "program": "our DFT code", "energy_above_hull_meV_per_atom": 0, "magnetic_order": "none"}, "run_times": {"this_property": ["Our DFT code, r²SCAN single point with Bader charges (18 atoms, 324 k-points): 18 s on 16 vCPUs (AMD EPYC)."]}}